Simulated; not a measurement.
{"reaction": "SiHI2OH + H2O → SiI2(OH)2 + H2", "what": "Protolysis in the gas: the OH of H2O takes the place of H on Si, and that leaves with its H.", "about": "One reaction of two uncharged molecules in the gas. The first is a precursor for atomic layer or chemical vapour deposition, a fragment of one or the product of its earlier exchanges, and the other a co-reactant, etchant, by-product or radical that it may meet. Such reactions run where doses overlap, and are only analogues of those on a surface. The reaction was listed by rule, so the same pair may react faster in another way, and its molecules may never have been made. Each is taken as a monomer, though some, such as BH3 and many of Al's, dimerise. Formulas show which atoms are joined, and no multiple bonds.", "method": {"program": "PySCF 2.15.1, in Gaussian basis sets with density fitting. Elements beyond Kr have scalar-relativistic core potentials, and lighter ones no relativity.", "search": "The learned potential OrbMol-v2 searched each molecule's shapes, conformers and spins. It sought the path from random guesses with the bonds half made, and by drawing the free molecules together, and followed each saddle down on both sides. Isomers of one complex are taken to interconvert freely.", "structures": "The lowest few forms of each molecule and the lowest path's saddles were relaxed in ωB97X-D3(BJ), in def2-TZVP with def2-SVP on C and H. So were that path's intermediates, and the reactants' complex and the deepest one where the potential binds them by over 34 kJ/mol, in one whole spin. That functional also gave the harmonic vibrations (by finite differences), the dipoles, the Mayer bond orders and the Hirshfeld charges, whose free atoms are spherical, spin-restricted Hartree–Fock ones.", "energies": "Single points on those structures in def2-TZVPD, with no counterpoise correction. ωB97M-V is the main method, and each molecule has the spin that is lowest in it. Open shells are unrestricted, and so is a singlet saddle, pair's complex or molecule with a partly filled d shell, where ωB97X-D3(BJ) finds that lower. Those states were tested for stability only in that functional, from which the others start. The d⁰ molecules of Cr, Ru and Os were tested too, unless a doubt says otherwise, but are taken as open shells only where all four functionals prefer that by 8 kJ/mol or more, since exact exchange favours it. Other singlet molecules are restricted and untested. r²SCAN has no exact exchange, and usually puts barriers too low. Spin–orbit coupling is left out, but for the levels of free O, OH and halogen atoms, which are from separate first-order PBE0 runs in our DFT code.", "CCSD(T)": "On restricted Hartree–Fock orbitals with a frozen core, in def2-TZVPP, plus MP2's change on going to def2-QZVPP. It isn't extrapolated to a complete basis. Transition metals' outer s and p shells, and the d shells of Ga to Br and In to I, are correlated in these valence bases with no counterpoise correction, which overbinds their saddles and complexes (by up to 26 kJ/mol, or 39%, in a few tests in MP2).", "thermal_terms": "Ideal gases at 1 bar, of rigid rotors with unscaled harmonic vibrations, each in one conformer. The entropy of modes under about 100 cm⁻¹ is damped by Grimme's formula. All the methods share these terms.", "rates": "Transition-state theory from the free reactants over each saddle, with Eckart's tunnelling. That is in series with their meeting, as hard spheres 5 Å across, and with the products' parting, by detailed balance with such a meeting (or for a single product, with its falling apart at kT/h). They're forward rates, in the limit of high pressure, with any complex in a steady state. An error of 10 kJ/mol changes one eightfold at 300 °C. The shared entropies' error can be tenfold too, and isn't in the spread."}, "known_errors": ["Against measurements on small molecules, ωB97M-V missed three of our five marks. Its reaction enthalpies are off by 7 kJ/mol on average (8%) in 27 cases with no transition metal, which passed, and by 20 (24%) in 14 with one, which missed. Its 16 rates of abstraction are off threefold on average, which passed. Its 12 other rates are off twentyfold, and their changes between like cases by 106%, which missed. The worst are its only two of transition metals: Ti(NMe2)4 with NH3 is ten million times too slow, for no known reason, and Fe(CO)4 with H2, which changes spin, 20,000 times too fast. Its 20 activation energies are off by 7 kJ/mol (42%), which missed. In that order CCSD(T), which lacks that Ti case, is off by 6%, 16%, elevenfold, eightfold and 21%. Four more cases have no calculated rate. Nearly all the rates are of silanes and germanes, and none is of Mo, W, Ru, Rh or Ir, nor of an exchange between centres, a silylation, an addition to an oxo or a transfer of O.", "In 47 random cases with a rate, most of them small, a separate search from other random starts gave one over ten times higher in 1 (2%), by 300,000 times, and over ten times lower in 2.", "DFT refines only the potential's lowest saddle for a stage, unless that fails. "], "molecules": {"SiHI2OH": {"spin": "singlet", "reacting_bonds": ["Si–H 1.47 Å, order 0.94"], "charges_e": ["Si +0.32"], "dipole_D": 0.93, "symmetry_number": 1}, "H2O": {"spin": "singlet", "reacting_bonds": ["H–O 0.96 Å, order 1.00"], "dipole_D": 2.05, "symmetry_number": 2}, "SiI2(OH)2": {"spin": "singlet", "reacting_bonds": ["Si–O 1.62 Å, order 1.34"], "charges_e": ["Si +0.38"], "dipole_D": 0.7, "symmetry_number": 2}, "H2": {"spin": "singlet", "reacting_bonds": ["H–H 0.76 Å, order 1.00"], "dipole_D": 0.0, "symmetry_number": 2}}, "reaction_enthalpy_at_298_K_kJ_mol": {"ωB97M-V": -97.4, "PW6B95-D3(BJ)": -95.5, "PBE0-D3(BJ)": -89.6, "r²SCAN-D4": -103.5, "CCSD(T)": -96.1, "range": "13.9 kJ/mol, 14% of their mean size", "signs": "agree"}, "of_which_zero_point_kJ_mol": -15.3, "reaction_entropy_at_298_K_J_mol_K": -27.8, "ωB97M-V_reaction_free_energy_at_1_bar_kJ_mol": {"100 °C": -86.9, "200 °C": -84.3, "300 °C": -82.0, "400 °C": -80.0}, "paths": [{"whole_spin": "singlet", "tries": 256, "path": "The lowest found. A lower one may exist.", "stages": [{"saddle_between": "the reactants' complex and the products' complex, by descents in DFT", "imaginary_mode_cm-1": "1376i", "enthalpy_over_the_free_reactants_at_298_K_kJ_mol": {"ωB97M-V": 126.2, "PW6B95-D3(BJ)": 126.7, "PBE0-D3(BJ)": 119.1, "r²SCAN-D4": 113.4, "CCSD(T)": 135.8, "range": "22.4 kJ/mol, 18% of their mean size", "signs": "agree"}, "of_which_zero_point_kJ_mol": 0.7, "entropy_at_298_K_J_mol_K": -156.5, "parting": ["Si–H 1.67 Å, order 0.57", "H–O 1.15 Å, order 0.48"], "forming": ["Si–O 1.80 Å, order 0.81", "H–H 1.13 Å, order 0.35"], "other_bonds_between_the_two": ["Si–H 1.85 Å, order 0.18"], "charge_on_the_first_reactants_atoms_e": -0.16, "structure_Å": "O 0.00 0.00 0.00; H -0.87 -0.28 0.32; Si 1.15 -1.15 0.12; H 2.22 -0.10 -0.63; I 2.68 -1.27 2.01; I -0.31 -3.10 0.72; O 1.72 -1.97 -1.38; H 2.34 -1.00 -1.29; H 2.04 -2.88 -1.34"}]}], "rates": {"°C": [100, 200, 300, 400], "log10_rate_constant_cm3_per_molecule_and_s": {"ωB97M-V": [-31.6, -28.0, -25.6, -23.8], "PW6B95-D3(BJ)": [-31.7, -28.0, -25.6, -23.8], "PBE0-D3(BJ)": [-30.6, -27.2, -24.9, -23.2], "r²SCAN-D4": [-29.8, -26.6, -24.4, -22.8], "CCSD(T)": [-32.9, -29.1, -26.4, -24.5], "range": [3.1, 2.5, 2.0, 1.7]}, "ωB97M-V_log10_chance_per_collision": [-22.3, -18.8, -16.4, -14.7], "ωB97M-V_limited_at_300_°C_by": "a saddle", "ωB97M-V_tunnelling_factor_at_the_highest_saddle": [4.7, 2.3, 1.7, 1.5]}, "run_times": ["search over shapes, conformers and spins, with the learned potential OrbMol-v2, 4 runs (2 to 7 atoms): 12 to 19 s each on 4 vCPUs (Intel Xeon).", "ωB97X-D3(BJ) relaxations and vibrations, and single points in four functionals, in PySCF, 2 runs (6 to 7 atoms): 101 to 304 s each on 8 vCPUs (AMD EPYC).", "ωB97X-D3(BJ) relaxations and vibrations, and single points in four functionals, in PySCF, 2 runs (2 to 3 atoms): 8 to 18 s each on 4 vCPUs (AMD EPYC).", "search for a reaction's path, with the learned potential OrbMol-v2, 2 runs (9 atoms): 169 to 410 s each on 16 vCPUs (AMD EPYC).", "ωB97X-D3(BJ) saddle search and vibrations, and single points in four functionals, in PySCF (9 atoms): 1,712 s on 8 vCPUs (AMD EPYC).", "CCSD(T) in a triple-zeta basis, and MP2 in that and a quadruple-zeta one, in PySCF, 2 runs (7 to 9 atoms): 642 to 859 s each on 16 vCPUs (AMD EPYC, Intel Xeon).", "CCSD(T) in a triple-zeta basis, and MP2 in that and a quadruple-zeta one, in PySCF (6 atoms): 500 s on 8 vCPUs (AMD EPYC).", "CCSD(T) in a triple-zeta basis, and MP2 in that and a quadruple-zeta one, in PySCF, 2 runs (2 to 3 atoms): 4 to 5 s each on 4 vCPUs (AMD EPYC)."]}